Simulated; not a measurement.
{"formula": "Y3MgC3", "space_group": "Pmma", "property": "Bader charges", "method": {"name": "r²SCAN+rVV10, with Bader's analysis of the density", "program": "our DFT code", "known_error": "In our tests on over 100 crystals, our DFT code's and VASP's mean charges of an element differed by 0.01 e in the median, and by about 0.3 e at most, in perchlorates, where our DFT code's match a calculation with all the electrons."}, "notes": ["Sites are numbered by element in the order of the structure's list, and are given only where an element's atoms differ by 0.05 e or more.", "A Bader charge is not an oxidation state: in a salt it's usually smaller, and in an alloy it also counts how the atoms share the space.", "Our own script averages the atoms' charges, and gives any maximum of the density on a bond between two like atoms of a non-metal or metalloid to those atoms.", "Electrons between the atoms, as in an electride, count as an atom's unless the density has a maximum there."], "structure": {"cell": {"a": 7.051, "b": 3.556, "c": 10.636}, "sites": [["Y", "2e", 0.25, 0, 0.0376], ["Y", "4j", 0.0129, 0.5, 0.2809], ["Mg", "2e", 0.25, 0, 0.4894], ["C", "2e", 0.25, 0, 0.2786], ["C", "4j", 0.0079, 0.5, 0.9383]], "relaxed_in": "r²SCAN+rVV10", "starting_structure": "a guess, made by putting other elements into another crystal's structure, and relaxing or resizing it with learned potentials"}, "values": {"mean_charges_e": {"Y": 1.67, "Mg": -0.17, "C": -1.62}, "charges_of_unlike_sites_e": {"Y1": 1.84, "Y2": 1.59, "C1": -2.46, "C2": -1.19}, "mean_basin_volumes_Å3": {"Y": 17.3, "Mg": 28.3, "C": 17.7}}, "ground_state": {"method": "r²SCAN+rVV10", "program": "our DFT code", "energy_above_hull_meV_per_atom": 0, "magnetic_order": "none"}, "run_times": {"this_property": ["Our DFT code, r²SCAN+rVV10 single point with Bader charges (14 atoms, 336 k-points): 13 s on 16 vCPUs (AMD EPYC)."]}}